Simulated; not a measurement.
{"series": "In at the Σ5 (210)[001] symmetric tilt boundary of fcc metals", "what_changes": "the host", "about": "These values are gathered from the members' own records, and the series may have further members that aren't given here. A pair of members is compared in the methods that have both. The methods disagree on it if two put it in opposite orders, each by more than any stated margin, and it's otherwise too close to tell if one is within that margin. Signs are counted likewise. A percentage is null where the mean size is within the margin. Agreement between methods doesn't show that they're right.", "quantities": [{"quantity": "segregation energy, in eV: the guest's lowest form at the boundary less its lowest in the bulk, so negative where it's bound", "methods_and_checks": [{"for": ["Ni"], "about": "In our tests on 14 cases in metals, twice the area moved the lowest segregation energy by 0.04 eV on average (6% of the mean size, and at most 0.20 eV), and the change in the work of separation by 0.05 eV on average (5% of the mean size, and at most 0.39 eV). Harder searches on other potentials found a form over 0.05 eV lower, in the bulk or at the boundary, in none of 40 random cases, and on the faces in 1 of 40. This sort missed its lab check, of segregation energies in metals. Differences between guests' enthalpies in one metal were off by 0.43 eV, or 139% of their measured size. The median of three of our higher-energy boundaries stood for a polycrystal. Ours is the lowest site's energy at 0 K, while a measurement is made hot, and averages over many sites."}, {"for": ["Cu", "Rh", "Ir"], "about": "r²SCAN relaxations, from a learned potential's search, with the other methods as single points on those structures, scaled to their own lattices. They're at 0 K, with one guest in a small periodic cell. In our tests on 14 cases in metals, twice the area moved the lowest segregation energy by 0.04 eV on average (6% of the mean size, and at most 0.20 eV), and the change in the work of separation by 0.05 eV on average (5% of the mean size, and at most 0.39 eV). Harder searches on other potentials found a form over 0.05 eV lower, in the bulk or at the boundary, in none of 40 random cases, and on the faces in 1 of 40. This sort missed its lab check, of segregation energies in metals. Differences between guests' enthalpies in one metal were off by 0.43 eV, or 139% of their measured size. The median of three of our higher-energy boundaries stood for a polycrystal. Ours is the lowest site's energy at 0 K, while a measurement is made hot, and averages over many sites."}], "members": [{"member": "Ni"}, {"member": "Cu", "r²SCAN": -0.85, "PBEsol": -0.85, "RPBE": -0.72}, {"member": "Rh", "r²SCAN": -0.76, "PBEsol": -0.84, "RPBE": -0.76}, {"member": "Ir", "r²SCAN": -1.13, "PBEsol": -1.18, "RPBE": -1.14}]}, {"quantity": "change in the ideal work of separation, in eV for each guest, when the boundary is parted into two free faces, with the guest in its lowest form on or just under either face", "methods_and_checks": [{"for": ["Ni"], "about": "In our tests on 14 cases in metals, twice the area moved the lowest segregation energy by 0.04 eV on average (6% of the mean size, and at most 0.20 eV), and the change in the work of separation by 0.05 eV on average (5% of the mean size, and at most 0.39 eV). Harder searches on other potentials found a form over 0.05 eV lower, in the bulk or at the boundary, in none of 40 random cases, and on the faces in 1 of 40. This sort passed its lab check, of the sign of a guest's effect on cohesion in metals. Most of those measurements are loose, and the size of the change is unchecked."}, {"for": ["Cu", "Rh", "Ir"], "about": "r²SCAN relaxations, from a learned potential's search, with the other methods as single points on those structures, scaled to their own lattices. They're at 0 K, with one guest in a small periodic cell. In our tests on 14 cases in metals, twice the area moved the lowest segregation energy by 0.04 eV on average (6% of the mean size, and at most 0.20 eV), and the change in the work of separation by 0.05 eV on average (5% of the mean size, and at most 0.39 eV). Harder searches on other potentials found a form over 0.05 eV lower, in the bulk or at the boundary, in none of 40 random cases, and on the faces in 1 of 40. This sort passed its lab check, of the sign of a guest's effect on cohesion in metals. Most of those measurements are loose, and the size of the change is unchecked."}], "members": [{"member": "Ni"}, {"member": "Cu", "r²SCAN": -0.5, "PBEsol": -0.48, "RPBE": -0.4}, {"member": "Rh", "note": "In r²SCAN, on the faces, the cell without the guest is magnetic, which may be an artefact.", "r²SCAN": -0.95, "PBEsol": -1.08, "RPBE": -0.85}, {"member": "Ir", "note": "So its faces are metastable, and the value of a guest that disturbs them is unsure by up to about 0.5 eV.", "r²SCAN": -1.67, "PBEsol": -1.81, "RPBE": -1.57}]}]}